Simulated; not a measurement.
{"formula": "KLaSiTe4", "space_group": "P2_1", "property": "Bader charges", "method": {"name": "r²SCAN+rVV10, with Bader's analysis of the density", "program": "our DFT code", "known_error": "In our tests on over 100 crystals, our DFT code's and VASP's mean charges of an element differed by 0.01 e in the median, and by about 0.3 e at most, in perchlorates, where our DFT code's match a calculation with all the electrons."}, "notes": ["A Bader charge is not an oxidation state: in a salt it's usually smaller, and in an alloy it also counts how the atoms share the space.", "Our own script averages the atoms' charges, and gives any maximum of the density on a bond between two like atoms of a non-metal or metalloid to those atoms.", "The values leave out spin–orbit coupling.", "The remaining notes are on the crystal's structure and ground state.", "The gap in r²SCAN+rVV10 is typically 20 to 30% too narrow, by our tests.", "With spin–orbit coupling a gap in r²SCAN+rVV10 is usually too narrow, so it needn't be nearer the real one than the gap without."], "structure": {"cell": {"a": 7.313, "b": 7.621, "c": 9.412, "beta": 107.9}, "sites": [["K", "2a", 0.2486, 0, 0.0608], ["La", "2a", 0.2305, -0.0014, 0.5545], ["Si", "2a", 0.217, 0.4621, 0.3151], ["Te", "2a", 0.0161, 0.7363, 0.275], ["Te", "2a", 0.0346, 0.7242, 0.741], ["Te", "2a", 0.4129, 0.456, 0.1413], ["Te", "2a", 0.4169, 0.4105, 0.5812]], "relaxed_in": "r²SCAN+rVV10", "starting_structure": "a guess, made by putting other elements into another crystal's structure, and relaxing or resizing it with learned potentials"}, "values": {"mean_charges_e": {"K": 0.83, "La": 1.75, "Si": 0.93, "Te": -0.88}, "mean_basin_volumes_Å3": {"K": 23.1, "La": 23.8, "Si": 15.1, "Te": 46.9}}, "ground_state": {"method": "r²SCAN+rVV10", "program": "our DFT code", "energy_above_hull_meV_per_atom": 0, "magnetic_order": "none"}, "run_times": {"this_property": ["Our DFT code, r²SCAN+rVV10 single point with Bader charges (14 atoms, 72 k-points): 41 s on 16 vCPUs (Intel Xeon)."]}}